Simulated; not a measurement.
{"material": "P4₂/mnm IrO₂(101) on Fm-3m GeTe(110)", "family": "metals on semiconductors and insulators", "design": {"substrate": "GeTe Fm-3m", "film": "IrO2", "fit": 1}, "method": "One abrupt interface between two stoichiometric slabs in vacuum, at 0 K, with the film strained to the substrate. Indices are on the axes of each space group's standard setting. Each crystal was relaxed beforehand in r²SCAN+rVV10 in VASP. The learned potential PET-MAD ranked its faces and endings, and with D3 chose the arrangement, and but for magnetic metals and some other magnets set the film's thinning and inner displacements and each slab's far face, which DFT holds as they are. r²SCAN+rVV10 in our DFT code (PAW, 480 eV, dipole correction) relaxed up to 6 Å on each side of the interface, and the same atoms of each slab alone, for up to three pairs of endings. The values are those of the pair with the highest work of separation less the cost of its two cuts, which is the potential's less what the bare slabs gain in DFT. Band edges are those of the unstrained bulk crystals in HSE06, plus any spin–orbit shift from r²SCAN in VASP, lined up by the atoms' potentials in each slab's middle, and followed to the interface along any field there.", "check_against_measurements": {"summary": "The barriers were compared with published measurements on 249 pairs, whatever face was measured and with a pair's two barriers related by its measured gap, and were 0.45 eV off for electrons and 0.53 for holes (root mean square), with the largest misses on wide gaps. Their differences between two substrates under one metal beat predicting none, though for electrons only narrowly without the gaps of over 5 eV, but those between two metals on one substrate didn't: they were 0.44 eV off against 0.38, though 70% of those measured at 0.2 eV or more had the right sign. The works were compared with those of 62 pairs, mostly from liquid drops on ceramics or glass and then raised by 28% (the median by which the solid metals' calculated surface energies exceed their liquids' measured surface tensions), and were 0.76 J/m² too high on average, most of all on nitrides, SiC and diamond, and their differences were worse than predicting none (1.04 against 0.54 J/m²). The dipole is unchecked. Where two metals' barriers were calculated to differ by 0.65 eV or more, the measured difference was typically a third of that, so a ranking of metals is the calculation's, and may not hold in real contacts. The 25 electron barriers that were calculated at 0.6 eV or less, with 1.5 eV or more for holes, were 0.5 eV too low on average. About a fifth of the library was added after this comparison: most of its magnets, ordered alloys and semimetals, every crystal of over 24 atoms, and those with Pr, Nd or a noble gas. Eleven electron barriers with those metals, seven of them Cr's, were then 0.77 eV off, or 0.43 without Cr on BN, which was 2.2 eV too low. Three more were stopped unfinished.", "properties": {"electron barrier": {"bar": "missed, with an error in a change of substrate of 0.63 eV, against a bar of 0.40 and 1.31 for predicting no change", "least_change_taken_as_resolved": "0.65 eV"}, "hole barrier": {"bar": "missed, with an error in a change of substrate of 0.80 eV, against a bar of 0.40 and 1.71 for predicting no change", "least_change_taken_as_resolved": "0.8 eV"}}, "failed": {"a barrier's change between two metals on one substrate": "an error of 0.44 eV, against a bar of 0.40 and 0.38 for predicting no change", "work of separation": "an error in a change of 1.04 J/m², against a bar of 0.45 and 0.54 for predicting no change"}}, "known_limit": "Against measurements of liquid metals on crystals with a gap, this method's works of separation did worse than predicting no change. They are those of ideal, clean faces, and can be many times the measured ones, above all on diamond, SiC and nitrides. Our DFT code often warns that a k-mesh, which is shifted off Γ, lacks the crystal's symmetry. For 107 bulk crystals with that warning, the HSE06 gaps were within 0.1 eV of VASP's. Its effect on the slabs is untested.", "warnings": ["Spin–orbit coupling may close or invert GeTe's gap, which these edges don't allow for, so they may be out by a few tenths of an eV.", "Nothing tests how far the two crystals would react in time, or whether this interface could be grown. Other faces, endings or oxygen contents can give very different values."], "caution": "Some of these results are doubtful; see the notes after them.", "substrate": {"formula": "GeTe", "space_group": "Fm-3m", "lattice_lengths_A": [5.945, 5.945, 5.945], "face": "(110)", "cells_in_the_ending": 1, "outer_planes_before_relaxing": "GeTe, GeTe at 2.1 Å", "on_the_relaxed_bare_face": "each element's outermost atom lies at a depth of 0.0 Å for Te and 0.3 Å for Ge", "hse06_gap_eV": 0.28, "r2scan_rvv10_gap_without_spin_orbit_coupling_eV": 0.12, "spin_orbit_coupling_included": true, "bare_ionisation_energy_eV": 4.55, "bare_electron_affinity_eV": 4.27}, "film": {"formula": "IrO2", "space_group": "P4_2/mnm", "lattice_lengths_A": [4.47, 4.47, 3.159], "face": "(101)", "cells_in_the_ending": 1, "outer_planes_before_relaxing": "O₂, Ir₂ at 0.8 Å, O₂ at 1.6 Å, O₂ at 2.6 Å", "on_the_relaxed_bare_face": "each element's outermost atom lies at a depth of 0.0 Å for O and 0.8 Å for Ir", "note": "The lattice lengths are the unstrained crystal's, and the bare levels the strained film's.", "bare_work_function_eV": 5.35}, "fit": "4 cells of IrO₂(101) on 4 of GeTe(110), with [1-1-1] along [1-1-2], in 100.0 Å² and 208 atoms; the film is strained by +3.7% and −1.5% in the plane and −0.7% along its normal", "values": {"electron_barrier_eV": 0.1, "hole_barrier_eV": 0.19, "work_of_separation_J_per_m2": 1.67, "shortest_distance_across_A": 1.82, "interface_dipole_eV": 0.99}, "standard_errors": {"electron_barrier_eV": 0.2, "hole_barrier_eV": 0.2, "interface_dipole_eV": 0.2}, "definitions": {"electron_barrier_eV": "The substrate's conduction edge less the Fermi level.", "hole_barrier_eV": "The Fermi level less the substrate's valence edge.", "work_of_separation_J_per_m2": "The energy to part the interface into two relaxed slabs, with the film still strained.", "shortest_distance_across_A": "The shortest distance between an atom of the substrate and one of the film.", "interface_dipole_eV": "How far joining raises the film's levels against the substrate's, from where a common vacuum level puts them.", "standard_errors": "Rough allowances for tied endings, a field in a slab, charge in r²SCAN's bands or a semimetal's gap on the k-mesh. They aren't statistical, and leave out the method's own error."}, "search": ["the learned potential PET-MAD, with D3's dispersion, relaxed 32 placings, and has a work of separation of 1.69 J/m² for this one", "GeTe ends, before relaxing and in one cell of its face, in GeTe, GeTe at 2.1 Å", "IrO₂ ends, before relaxing and in one cell of its face, in O₂, Ir₂ at 0.8 Å, O₂ at 1.6 Å, O₂ at 2.6 Å"], "other_endings": [], "bonding": "shortest distance across 1.82 Å (O–Ge, the film's atom first); contacts within 1.17 times their covalent radii and 0.7 Å of both atoms' shortest: O–Ge 7.0 per nm² at 1.82–1.91 Å, O–Te 1.0 per nm² at 2.06 Å, Ir–Ge 2.0 per nm² at 2.34–2.36 Å, Ir–Te 6.0 per nm² at 2.59–2.77 Å", "structure": {"cell_A": [[4.204, 5.945, 0.0], [-12.611, 5.945, 0.0], [0.0, 0.0, 48.0]], "symbols": "Ge Te Ge Te Ge Te Ge Te Ge Te Ge Te Ge Te Ge Te Ge Te Ge Te Ge Te Ge Te Ge Te Ge Te Ge Te Ge Te Ge Te Ge Te Ge Te Ge Te Ge Te Ge Te Ge Te Ge Te Ge Te Ge Te Ge Te Ge Te Ge Te Ge Te Ge Te Ge Te Ge Te Ge Te Ge Te Ge Te Ge Te Ge Te Ge Te Ge Te Ge Te Ge Te Ge Te Ge Te O O Ir Ir O O O O Ir Ir O O O O Ir Ir O O O O Ir Ir O O O O Ir Ir O O O O Ir Ir O O O O Ir Ir O O O O Ir Ir O O O O Ir Ir O O O O Ir Ir O O O O Ir Ir O O O O Ir Ir O O O O Ir Ir O O O O Ir Ir O O O O Ir Ir O O O O Ir Ir O O O O Ir Ir O O O O Ir Ir O O O O Ir Ir O O O O Ir Ir O O", "substrate_atoms": 88, "positions_from_the_learned_potential_A": [[-8.4, 6.12, 7.07], [-8.4, 8.83, 6.78], [-6.3, 8.98, 8.66], [-6.3, 5.88, 8.9], [-8.41, 6.14, 11.19], [-8.41, 8.86, 11.11], [-6.31, 8.92, 13.14], [-6.31, 5.94, 13.14], [-8.41, 5.94, 15.24], [-8.41, 8.92, 15.24], [-6.31, 8.92, 17.34], [-6.31, 5.94, 17.34], [-8.41, 5.94, 19.45], [-8.41, 8.92, 19.45], [-6.31, 8.92, 21.55], [-6.31, 5.94, 21.55], [-8.36, 5.9, 23.72], [-8.33, 9.0, 23.64], [-6.3, 8.89, 25.62], [-6.26, 6.16, 25.82], [-6.63, 6.43, 28.55], [-8.71, 9.52, 28.07], [-4.2, 6.12, 7.07], [-4.2, 8.83, 6.78], [-6.3, 3.04, 8.66], [-2.1, 5.88, 8.9], [-4.2, 6.14, 11.19], [-4.2, 8.86, 11.11], [-6.31, 2.97, 13.14], [-2.1, 5.94, 13.14], [-4.2, 5.94, 15.24], [-4.2, 8.92, 15.24], [-2.1, 8.92, 17.34], [-2.1, 5.94, 17.34], [-4.2, 5.94, 19.45], [-4.2, 8.92, 19.45], [-2.1, 8.92, 21.55], [-2.1, 5.94, 21.55], [-4.18, 5.87, 23.76], [-4.22, 9.02, 23.74], [-2.06, 8.75, 25.89], [-2.28, 5.95, 25.88], [-3.36, 5.9, 28.55], [-8.7, 4.46, 28.08], [0.0, 0.17, 7.07], [0.0, 2.89, 6.78], [2.11, 3.04, 8.66], [-10.51, 5.88, 8.9], [0.0, 0.19, 11.19], [-0.0, 2.92, 11.11], [-10.51, 8.92, 13.14], [-10.51, 5.94, 13.14], [0.0, 0.0, 15.24], [0.0, 2.97, 15.24], [2.1, 2.97, 17.34], [-10.51, 5.94, 17.34], [0.0, 0.0, 19.45], [0.0, 2.97, 19.45], [2.1, 2.97, 21.55], [-10.51, 5.94, 21.55], [-8.24, 11.8, 23.63], [-0.07, 3.03, 23.79], [-10.52, 8.78, 25.71], [-10.41, 6.08, 25.69], [-12.23, 6.05, 27.95], [-0.01, 2.76, 27.66], [0.0, 6.12, 7.07], [-4.2, 2.89, 6.78], [-2.1, 3.04, 8.66], [2.1, 5.88, 8.9], [0.0, 6.14, 11.19], [-4.2, 2.92, 11.11], [-2.1, 2.97, 13.14], [2.1, 5.94, 13.14], [0.0, 5.94, 15.24], [-4.2, 2.97, 15.24], [-2.1, 2.97, 17.34], [2.1, 5.94, 17.34], [0.0, 5.94, 19.45], [-4.2, 2.97, 19.45], [-2.1, 2.97, 21.55], [2.1, 5.94, 21.55], [0.09, 5.86, 23.66], [-4.38, 3.03, 23.8], [-2.15, 2.73, 25.81], [2.24, 5.96, 25.58], [0.37, 5.48, 27.52], [-4.26, 2.05, 28.08], [-5.6, 6.39, 41.22], [-2.85, 6.63, 41.16], [-4.15, 5.46, 40.41], [-2.02, 8.2, 40.41], [-3.84, 8.72, 39.64], [-6.58, 8.48, 39.7], [-2.1, 7.4, 38.63], [-4.6, 6.06, 38.62], [-0.73, 6.25, 37.89], [-3.89, 7.78, 37.88], [-5.66, 8.14, 37.08], [-7.35, 3.49, 37.11], [-3.9, 6.8, 36.12], [-1.18, 7.04, 36.09], [-2.51, 5.74, 35.31], [-5.66, 7.23, 35.31], [-6.37, 3.18, 34.51], [-4.89, 8.87, 34.55], [-5.7, 6.23, 33.59], [-2.95, 6.55, 33.53], [-4.27, 5.22, 32.75], [-2.16, 8.21, 32.74], [-3.9, 8.64, 31.92], [-6.6, 8.22, 31.98], [-2.13, 7.32, 30.96], [-4.79, 6.08, 31.01], [-6.03, 4.81, 30.12], [-3.9, 7.62, 30.08], [-5.7, 7.96, 29.16], [-3.11, 9.32, 29.21], [0.7, 3.42, 41.22], [-9.15, 9.6, 41.16], [-10.46, 8.43, 40.41], [-8.32, 11.17, 40.41], [2.47, 5.75, 39.64], [-0.28, 5.51, 39.7], [-8.41, 10.37, 38.63], [1.7, 3.09, 38.62], [-7.03, 9.23, 37.89], [2.42, 4.81, 37.88], [0.65, 5.17, 37.08], [-1.04, 0.52, 37.11], [2.4, 3.83, 36.12], [-7.48, 10.02, 36.09], [-8.81, 8.72, 35.31], [0.65, 4.26, 35.31], [-0.06, 0.21, 34.5], [1.41, 5.92, 34.53], [0.65, 3.33, 33.54], [-9.22, 9.49, 33.53], [-10.56, 8.19, 32.73], [-8.46, 11.15, 32.75], [2.39, 5.64, 31.94], [-0.32, 5.43, 31.96], [-8.46, 10.13, 31.05], [1.67, 3.04, 30.93], [0.3, 1.8, 30.17], [2.51, 4.67, 30.15], [0.8, 5.22, 29.31], [3.27, 6.34, 29.35], [-6.65, 10.85, 41.22], [-8.1, 5.14, 41.16], [-5.21, 9.92, 40.41], [-7.27, 6.71, 40.41], [-9.09, 7.23, 39.64], [-11.84, 7.0, 39.7], [-7.36, 5.91, 38.63], [-5.65, 10.52, 38.62], [-5.98, 4.77, 37.89], [-9.14, 6.29, 37.88], [-10.91, 6.65, 37.08], [-8.4, 7.95, 37.11], [-9.16, 5.32, 36.12], [-6.43, 5.56, 36.09], [-7.76, 4.26, 35.31], [-10.91, 5.74, 35.31], [-7.42, 7.63, 34.5], [-10.16, 7.41, 34.53], [-6.73, 10.72, 33.57], [-8.25, 5.01, 33.55], [-5.35, 9.6, 32.77], [-7.46, 6.63, 32.76], [-9.2, 7.07, 31.92], [-11.91, 6.89, 31.96], [-7.56, 5.49, 31.1], [-5.9, 10.33, 31.0], [-7.14, 8.96, 30.17], [-9.25, 5.91, 30.16], [-10.96, 6.54, 29.26], [-8.11, 7.31, 29.29], [-0.35, 7.88, 41.22], [-1.8, 2.17, 41.16], [1.1, 6.95, 40.41], [-0.97, 3.74, 40.41], [-2.79, 4.26, 39.64], [-5.53, 4.02, 39.7], [-1.05, 2.94, 38.63], [0.65, 7.55, 38.62], [0.33, 1.79, 37.89], [-2.84, 3.32, 37.88], [-4.6, 3.68, 37.08], [-2.09, 4.97, 37.11], [-2.85, 2.34, 36.12], [-0.12, 2.59, 36.09], [-1.46, 1.29, 35.31], [-4.61, 2.77, 35.31], [-1.1, 4.68, 34.5], [-3.83, 4.42, 34.53], [-0.41, 7.79, 33.56], [-1.87, 2.09, 33.52], [1.01, 6.74, 32.74], [-1.1, 3.77, 32.72], [-2.8, 4.28, 31.9], [-5.52, 3.87, 31.96], [-1.13, 2.83, 30.97], [0.6, 7.6, 30.99], [-0.65, 6.33, 30.16], [-2.87, 3.32, 30.1], [-4.38, 4.37, 29.08], [-1.96, 4.96, 29.23]], "relaxed_positions_A": [[-8.4, 6.12, 7.07], [-8.4, 8.83, 6.78], [-6.3, 8.98, 8.66], [-6.3, 5.88, 8.9], [-8.41, 6.14, 11.19], [-8.41, 8.86, 11.11], [-6.31, 8.92, 13.14], [-6.31, 5.94, 13.14], [-8.41, 5.94, 15.24], [-8.41, 8.92, 15.24], [-6.31, 8.92, 17.34], [-6.31, 5.94, 17.34], [-8.41, 5.94, 19.45], [-8.41, 8.92, 19.45], [-6.31, 8.92, 21.55], [-6.31, 5.94, 21.55], [-8.33, 5.91, 23.74], [-8.32, 8.95, 23.62], [-6.26, 8.9, 25.57], [-6.24, 6.14, 25.8], [-6.66, 6.42, 28.59], [-8.76, 9.46, 28.12], [-4.2, 6.12, 7.07], [-4.2, 8.83, 6.78], [-6.3, 3.04, 8.66], [-2.1, 5.88, 8.9], [-4.2, 6.14, 11.19], [-4.2, 8.86, 11.11], [-6.31, 2.97, 13.14], [-2.1, 5.94, 13.14], [-4.2, 5.94, 15.24], [-4.2, 8.92, 15.24], [-2.1, 8.92, 17.34], [-2.1, 5.94, 17.34], [-4.2, 5.94, 19.45], [-4.2, 8.92, 19.45], [-2.1, 8.92, 21.55], [-2.1, 5.94, 21.55], [-4.18, 5.91, 23.79], [-4.19, 8.97, 23.72], [-2.01, 8.73, 25.92], [-2.31, 5.92, 25.92], [-3.36, 5.86, 28.6], [-8.68, 4.42, 28.12], [0.0, 0.17, 7.07], [0.0, 2.89, 6.78], [2.11, 3.04, 8.66], [-10.51, 5.88, 8.9], [0.0, 0.19, 11.19], [-0.0, 2.92, 11.11], [-10.51, 8.92, 13.14], [-10.51, 5.94, 13.14], [0.0, 0.0, 15.24], [0.0, 2.97, 15.24], [2.1, 2.97, 17.34], [-10.51, 5.94, 17.34], [0.0, 0.0, 19.45], [0.0, 2.97, 19.45], [2.1, 2.97, 21.55], [-10.51, 5.94, 21.55], [-8.23, 11.81, 23.66], [-0.05, 3.0, 23.69], [-10.54, 8.75, 25.69], [-10.37, 6.01, 25.7], [-12.25, 6.0, 28.03], [-0.0, 2.66, 27.66], [0.0, 6.12, 7.07], [-4.2, 2.89, 6.78], [-2.1, 3.04, 8.66], [2.1, 5.88, 8.9], [0.0, 6.14, 11.19], [-4.2, 2.92, 11.11], [-2.1, 2.97, 13.14], [2.1, 5.94, 13.14], [0.0, 5.94, 15.24], [-4.2, 2.97, 15.24], [-2.1, 2.97, 17.34], [2.1, 5.94, 17.34], [0.0, 5.94, 19.45], [-4.2, 2.97, 19.45], [-2.1, 2.97, 21.55], [2.1, 5.94, 21.55], [0.13, 5.87, 23.65], [-4.37, 3.0, 23.79], [-2.12, 2.67, 25.74], [2.24, 5.89, 25.52], [0.35, 5.4, 27.56], [-4.18, 2.02, 28.07], [-5.63, 6.37, 41.22], [-2.88, 6.61, 41.15], [-4.18, 5.45, 40.41], [-2.04, 8.18, 40.41], [-3.86, 8.7, 39.64], [-6.61, 8.47, 39.7], [-2.13, 7.38, 38.63], [-4.63, 6.05, 38.61], [-0.75, 6.24, 37.89], [-3.91, 7.76, 37.88], [-5.68, 8.12, 37.08], [-7.37, 3.47, 37.1], [-3.93, 6.79, 36.11], [-1.2, 7.03, 36.09], [-2.53, 5.73, 35.31], [-5.69, 7.21, 35.31], [-6.39, 3.16, 34.5], [-4.91, 8.86, 34.55], [-5.72, 6.22, 33.59], [-2.98, 6.53, 33.53], [-4.29, 5.21, 32.76], [-2.19, 8.2, 32.74], [-3.94, 8.63, 31.92], [-6.63, 8.2, 32.0], [-2.14, 7.34, 30.96], [-4.8, 6.08, 31.05], [-6.03, 4.8, 30.15], [-3.9, 7.61, 30.09], [-5.72, 7.96, 29.19], [-3.09, 9.31, 29.21], [0.68, 3.4, 41.22], [-9.18, 9.58, 41.15], [-10.49, 8.42, 40.41], [-8.35, 11.15, 40.41], [2.44, 5.73, 39.64], [-0.3, 5.49, 39.7], [-8.44, 10.36, 38.63], [1.67, 3.08, 38.61], [-7.06, 9.21, 37.89], [2.39, 4.79, 37.88], [0.62, 5.15, 37.08], [-1.07, 0.5, 37.1], [2.37, 3.81, 36.11], [-7.51, 10.0, 36.09], [-8.84, 8.7, 35.31], [0.62, 4.24, 35.31], [-0.09, 0.19, 34.5], [1.38, 5.91, 34.52], [0.63, 3.32, 33.55], [-9.26, 9.46, 33.53], [-10.59, 8.16, 32.75], [-8.5, 11.12, 32.76], [2.36, 5.61, 31.95], [-0.36, 5.43, 31.96], [-8.49, 10.07, 31.09], [1.63, 3.01, 30.96], [0.29, 1.77, 30.2], [2.49, 4.61, 30.17], [0.79, 5.21, 29.34], [3.27, 6.29, 29.38], [-6.68, 10.83, 41.22], [-8.13, 5.12, 41.15], [-5.23, 9.9, 40.41], [-7.3, 6.69, 40.41], [-9.12, 7.22, 39.64], [-11.86, 6.98, 39.7], [-7.38, 5.9, 38.63], [-5.68, 10.51, 38.61], [-6.01, 4.75, 37.89], [-9.17, 6.28, 37.88], [-10.94, 6.64, 37.08], [-8.42, 7.93, 37.1], [-9.19, 5.3, 36.11], [-6.46, 5.54, 36.09], [-7.79, 4.24, 35.31], [-10.94, 5.73, 35.31], [-7.45, 7.61, 34.51], [-10.18, 7.39, 34.54], [-6.76, 10.69, 33.58], [-8.28, 4.98, 33.56], [-5.39, 9.58, 32.77], [-7.5, 6.6, 32.77], [-9.24, 7.03, 31.95], [-11.94, 6.87, 32.0], [-7.59, 5.46, 31.13], [-5.96, 10.31, 31.02], [-7.15, 8.93, 30.2], [-9.26, 5.88, 30.17], [-10.98, 6.49, 29.32], [-8.15, 7.31, 29.33], [-0.37, 7.86, 41.22], [-1.82, 2.15, 41.15], [1.07, 6.93, 40.41], [-0.99, 3.72, 40.41], [-2.81, 4.24, 39.64], [-5.56, 4.01, 39.7], [-1.08, 2.93, 38.63], [0.62, 7.53, 38.61], [0.3, 1.78, 37.89], [-2.86, 3.3, 37.88], [-4.63, 3.66, 37.08], [-2.12, 4.96, 37.1], [-2.88, 2.33, 36.11], [-0.15, 2.57, 36.09], [-1.48, 1.27, 35.31], [-4.63, 2.75, 35.31], [-1.13, 4.66, 34.5], [-3.85, 4.41, 34.53], [-0.43, 7.78, 33.56], [-1.89, 2.08, 33.53], [0.99, 6.73, 32.74], [-1.12, 3.75, 32.73], [-2.82, 4.27, 31.9], [-5.54, 3.85, 31.97], [-1.14, 2.8, 31.0], [0.6, 7.61, 31.0], [-0.65, 6.35, 30.16], [-2.86, 3.32, 30.12], [-4.37, 4.35, 29.12], [-1.93, 4.95, 29.26]], "largest_force_eV_per_A": 0.049}, "notes_on_the_results": {"warnings": ["The Fermi level has reached r²SCAN's own conduction band, whose carriers hold it back, so the barriers are less sure. The edges are read just behind the relaxed atoms.", "The joined cell has rearranged, moving an atom of Ge in GeTe by 2.0 Å, and another search could end elsewhere.", "The crystals have begun to react or mix, and the values include that. These atoms have lost at least half of their shortest bonds to their own crystal, and are bonded to the other: 1 Ge of GeTe (from Te to O)."]}, "run_times": ["structure search with the learned potential PET-MAD and D3 (208 atoms): 732 s on 16 vCPUs (AMD EPYC).", "r²SCAN+rVV10 potentials and edges of a bulk crystal in our DFT code (2 atoms): 3 s on 16 vCPUs (AMD EPYC).", "HSE06 band edges of a bulk crystal in our DFT code (2 atoms): 5 s on 16 vCPUs (AMD EPYC).", "r²SCAN+rVV10 relaxation of a slab in our DFT code, 3 runs (88 to 208 atoms): 102 to 515 s each on 16 vCPUs (AMD EPYC, Intel Xeon).", "r²SCAN+rVV10 single point of a slab in our DFT code (208 atoms): 238 s on 60 vCPUs (AMD EPYC).", "r²SCAN+rVV10 single point of a slab in our DFT code, 2 runs (88 to 120 atoms): 131 to 320 s each on 16 vCPUs (AMD EPYC, Intel Xeon)."]}